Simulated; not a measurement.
{"formula": "CaPdPt2O6", "space_group": "Cmmm", "property": "lattice thermal conductivity", "of": {"temperature_K": 600}, "method": {"name": "the phonons' Boltzmann equation with three-phonon, four-phonon and isotope scattering, and wave-like tunnelling between branches, on forces from r²SCAN", "program": "The DFT code, phono3py 4.13 and FourPhonon 1.3, with our own scripts for the force constants", "known_error": "In our test of r²SCAN near 300 K on 44 crystals that are bonded in three dimensions, it lay typically 13% above single crystals' measured values and 50% above polycrystals', and one in ten was off by a factor of 2."}, "notes": ["The conductivity is a mean over directions, for the perfect lattice as it is at 0 K, whether or not that survives to this temperature.", "The force constants were fitted to the forces in 128 randomly displaced supercells, with Born charges found by perturbation theory with r²SCAN.", "The strongest bonds set the cubic forces' share, which says little of a loosely held atom.", "The carriers' medians are weighted by the heat that each mode carries, and that of the free path needn't be the product of the other two. These medians follow whichever modes still carry the heat, so more scattering can raise them.", "Branches are counted from the lowest at each wavevector.", "The phonons' mesh has 910 wavevectors, and a listed mode's share of the heat is that of all its equivalent wavevectors together. The modes nearest Γ also stand for the longer waves that the mesh misses, so their shares, and those of the lowest frequencies, depend on the mesh.", "Tunnelling between branches is in the conductivity, and is left out of the shares of the heat and of the medians.", "The grains' walls are taken to scatter every phonon. The values by axis within one grain include tunnelling.", "The crystal is taken as perfectly ordered, and any mixing of its elements on one kind of site, as in a solid solution, would usually lower the conductivity, and greatly if their masses differ widely.", "An element's sites are numbered in the order in which the structure lists them.", "Wavevectors q are in the reciprocal axes of the conventional cell.", "The values leave out spin–orbit coupling."], "caution": "The crystal's structure or ground state is in some doubt; see the notes after the results.", "structure": {"cell": {"a": 7.23, "b": 10.198, "c": 3.206}, "sites": [["Ca", "2a", 0, 0, 0], ["Pd", "2b", 0.5, 0, 0], ["Pt", "4f", 0.25, 0.25, 0.5], ["O", "4j", 0, 0.1631, 0.5], ["O", "8p", 0.2064, 0.3695, 0]], "relaxed_in": "r²SCAN", "starting_structure": "a guess, made by putting other elements into another crystal's structure, and relaxing or resizing it with learned potentials"}, "values": {"conductivity_W_per_m_K": 19, "conductivity_by_axis_W_per_m_K": {"a": 18, "b": 14, "c": 26}, "isotopically_pure_conductivity_W_per_m_K": 20, "conductivity_in_100_nm_grains_W_per_m_K": 11, "conductivity_by_axis_within_one_100_nm_grain_W_per_m_K": {"a": 9.9, "b": 7.5, "c": 16}, "frequency_below_which_heat_is_carried_in_100_nm_grains_cm-1": {"50%": 108, "90%": 252}, "percent_of_heat_by_the_lowest_three_branches_in_100_nm_grains": 61, "lattice_thermal_diffusivity_mm2_per_s": 6.1, "isochoric_heat_capacity_MJ_per_m3_K": 3.21, "heat_carriers": {"median_free_path_nm": 69, "median_speed_km_per_s": 3.1, "median_lifetime_ps": 17, "percent_of_heat_capacity_that_carries_half_the_heat": 1.3}, "frequency_below_which_heat_is_carried_cm-1": {"50%": 76, "90%": 187}, "percent_of_heat_by_frequency_cm-1": {"0 to 50": 29, "50 to 100": 35, "100 to 150": 20, "150 to 200": 7, "200 to 250": 3, "250 to 300": 1, "over 300": 5}, "percent_of_heat_by_branch": {"1": 28, "2": 22, "3": 26, "4": 6, "5": 4, "6": 2, "7 to 30": 13}, "modes_that_carry_the_most_heat": [{"branch": 3, "at": "q = (0, 0, 1/13)", "equivalent_wavevectors": 2, "frequency_cm-1": 47, "speed_km_per_s": 5.8, "lifetime_ps": 97, "percent_of_heat": 2.8}, {"branch": 3, "at": "q = (1/7, 0, 1/13)", "equivalent_wavevectors": 4, "frequency_cm-1": 57, "speed_km_per_s": 5.4, "lifetime_ps": 57, "percent_of_heat": 2.2}, {"branch": 3, "at": "q = (0, 1/5, 0)", "equivalent_wavevectors": 2, "frequency_cm-1": 39, "speed_km_per_s": 6.0, "lifetime_ps": 92, "percent_of_heat": 2.2}, {"branch": 1, "at": "q = (1/7, 0, 0)", "equivalent_wavevectors": 2, "frequency_cm-1": 16, "speed_km_per_s": 2.5, "lifetime_ps": 460, "percent_of_heat": 1.9}, {"branch": 1, "at": "q = (1/7, 1/5, 1/13)", "equivalent_wavevectors": 8, "frequency_cm-1": 34, "speed_km_per_s": 3.0, "lifetime_ps": 92, "percent_of_heat": 1.9}, {"branch": 3, "at": "q = (1/7, 1/5, 1/13)", "equivalent_wavevectors": 8, "frequency_cm-1": 68, "speed_km_per_s": 5.4, "lifetime_ps": 27, "percent_of_heat": 1.8}, {"branch": 3, "at": "q = (0, 1/5, 1/13)", "equivalent_wavevectors": 4, "frequency_cm-1": 56, "speed_km_per_s": 5.4, "lifetime_ps": 44, "percent_of_heat": 1.7}, {"branch": 1, "at": "q = (1/7, 1/5, 0)", "equivalent_wavevectors": 4, "frequency_cm-1": 21, "speed_km_per_s": 2.4, "lifetime_ps": 240, "percent_of_heat": 1.6}], "heat_capacity_weighted_anharmonic_linewidth_percent_of_frequency": 1.2, "cubic_forces_at_classical_thermal_displacements_percent_of_harmonic": 18, "four_phonon_percent_of_heat_carrying_phonons_scattering": 10, "tunnelling_percent_of_conductivity": 1}, "ground_state": {"method": "r²SCAN", "program": "dft", "energy_above_hull_meV_per_atom": 0, "magnetic_order": "none"}, "notes_on_the_results": {"notes": ["The conductivity would be 11% higher without four-phonon scattering, and unchanged in the relaxation-time approximation.", "Our own correction for the longest sound waves, which phono3py's mesh samples poorly, gives 11% of the conductivity.", "By the fitted force constants, the lowest optical mode at Γ is 117 cm⁻¹, moving the atoms mostly along c, with 90% of its kinetic energy on Pt; and the lowest mode of the waves that double the cell, at q = (1/2, 1/2, 0), is 60 cm⁻¹, moving the atoms mostly along c, with 73% of its kinetic energy on Pt and 18% on O (11% on O2). A mode can be low because its atoms are heavy, so these shares needn't show which atom is held most loosely.", "A separate calculation of its harmonic spectrum, by frozen waves, found no imaginary mode at its own wavevectors.", "The remaining notes are on the crystal's structure and ground state.", "In our tests on compounds of Rh, Ir, Pd, Pt or Au with oxygen or a halogen, so narrow a gap in r²SCAN was typically 45 to 65% narrower than HSE06's, which may itself be too wide."]}, "run_times": {"this_property": ["Drawing of randomly displaced supercells: 2 s on 4 vCPUs (AMD EPYC).", "r²SCAN single point, 74 runs: from 7 s (50 atoms, 10 k-points) to 27 s (50 atoms, 36 k-points) on 16 vCPUs (AMD EPYC), summing to 15 min.", "r²SCAN single point, 58 runs: from 14 s (30 atoms, 18 k-points) to 31 s (40 atoms, 12 k-points) on 4 vCPUs (AMD EPYC), summing to 22 min.", "r²SCAN DFPT permittivity and Born charges with their ground state (10 atoms, 300 k-points, further k-points of its own for the field's response): 52 s on 16 vCPUs (AMD EPYC).", "phono3py and FourPhonon, phonon Boltzmann transport with three-phonon scattering and randomly sampled four-phonon processes, after a fit of force constants to given forces (10 atoms, 910 three-phonon q-points): 2.6 min on 16 vCPUs (AMD EPYC).", "Together these used 6.3 vCPU-hours."]}}